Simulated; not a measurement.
{"series": "Guests in WC, between the sites", "what_changes": "the guest", "about": "These values are gathered from the members' own records, and the series may have further members that aren't given here. A pair of members is compared in the methods that have both. The methods disagree on it if two put it in opposite orders, each by more than any stated margin, and it's otherwise too close to tell if one is within that margin. Signs are counted likewise. A percentage is null where the mean size is within the margin. Agreement between methods doesn't show that they're right.", "quantities": [{"quantity": "the solution energy from the guest's element, in eV", "methods_and_checks": ["Calculated in the DFT code at 0 K, at r²SCAN's structures, which began from a learned potential's search. The other methods are single points. These solution energies haven't been checked against measurements."], "members": [{"member": "Li", "r²SCAN": 2.54, "PBEsol": 2.56, "RPBE": 2.67, "optB86b-vdW": 2.55}, {"member": "Be", "r²SCAN": 0.67, "PBEsol": 0.73, "RPBE": 0.76, "optB86b-vdW": 0.76}, {"member": "Na", "r²SCAN": 11.53, "PBEsol": 11.62, "RPBE": 11.7, "optB86b-vdW": 11.35}, {"member": "Mg", "r²SCAN": 8.83, "PBEsol": 9.0, "RPBE": 8.91, "optB86b-vdW": 8.75}, {"member": "Si", "r²SCAN": 5.55, "PBEsol": 5.53, "RPBE": 5.57, "optB86b-vdW": 5.67}, {"member": "Ti", "r²SCAN": 9.65, "PBEsol": 9.19, "RPBE": 9.35, "optB86b-vdW": 9.21}, {"member": "V", "r²SCAN": 8.46, "PBEsol": 8.19, "RPBE": 8.22, "optB86b-vdW": 8.21}, {"member": "Cr", "r²SCAN": 7.9, "PBEsol": 7.67, "RPBE": 7.53, "optB86b-vdW": 7.54}, {"member": "Mn", "r²SCAN": 6.88, "PBEsol": 6.51, "RPBE": 6.46, "optB86b-vdW": 6.44}, {"member": "Fe", "r²SCAN": 6.46, "PBEsol": 5.94, "RPBE": 6.0, "optB86b-vdW": 5.94}, {"member": "Co", "r²SCAN": 5.76, "PBEsol": 5.51, "RPBE": 5.56, "optB86b-vdW": 5.54}, {"member": "Ni", "r²SCAN": 5.45, "PBEsol": 5.39, "RPBE": 5.44, "optB86b-vdW": 5.44}, {"member": "Cu", "r²SCAN": 6.38, "PBEsol": 6.34, "RPBE": 6.44, "optB86b-vdW": 6.41}, {"member": "Zn", "r²SCAN": 7.33, "PBEsol": 7.35, "RPBE": 7.49, "optB86b-vdW": 7.4}, {"member": "Ga", "r²SCAN": 8.02, "PBEsol": 8.04, "RPBE": 8.16, "optB86b-vdW": 8.11}, {"member": "Ge", "note": "In its lowest form the guest has taken a host atom's site, and pushed that atom out.", "r²SCAN": 9.1, "PBEsol": 8.57, "RPBE": 8.84, "optB86b-vdW": 8.8}, {"member": "Mo", "r²SCAN": 11.41, "PBEsol": 11.0, "RPBE": 10.89, "optB86b-vdW": 11.01}, {"member": "Ru", "r²SCAN": 10.93, "PBEsol": 10.99, "RPBE": 10.53, "optB86b-vdW": 10.8}, {"member": "Rh", "r²SCAN": 10.68, "PBEsol": 10.66, "RPBE": 10.29, "optB86b-vdW": 10.54}, {"member": "Pd", "r²SCAN": 11.58, "PBEsol": 11.22, "RPBE": 11.17, "optB86b-vdW": 11.29}, {"member": "Ag", "note": "In its lowest form the guest has taken a host atom's site, and pushed that atom out.", "r²SCAN": 13.86, "PBEsol": 13.23, "RPBE": 13.37, "optB86b-vdW": 13.33}, {"member": "Cd", "note": "In its lowest form the guest has taken a host atom's site, and pushed that atom out.", "r²SCAN": 14.76, "PBEsol": 14.11, "RPBE": 14.34, "optB86b-vdW": 14.2}, {"member": "In", "note": "In its lowest form the guest has taken a host atom's site, and pushed that atom out.", "r²SCAN": 14.68, "PBEsol": 14.14, "RPBE": 14.35, "optB86b-vdW": 14.24}, {"member": "Sn", "note": "In its lowest form the guest has taken a host atom's site, and pushed that atom out.", "r²SCAN": 14.06, "PBEsol": 13.68, "RPBE": 13.49, "optB86b-vdW": 13.57}, {"member": "Sb", "note": "In its lowest form the guest has taken a host atom's site, and pushed that atom out.", "r²SCAN": 13.22, "PBEsol": 12.8, "RPBE": 12.64, "optB86b-vdW": 12.76}, {"member": "Ta", "note": "In its lowest form the guest has taken a host atom's site, and pushed that atom out.", "r²SCAN": 11.33, "PBEsol": 11.07, "RPBE": 10.93, "optB86b-vdW": 11.02}, {"member": "Re", "r²SCAN": 11.62, "PBEsol": 11.38, "RPBE": 11.16, "optB86b-vdW": 11.36}, {"member": "Os", "r²SCAN": 12.01, "PBEsol": 11.84, "RPBE": 11.57, "optB86b-vdW": 11.8}, {"member": "Ir", "r²SCAN": 11.65, "PBEsol": 11.76, "RPBE": 11.22, "optB86b-vdW": 11.57}, {"member": "Pt", "note": "In its lowest form the guest has taken a host atom's site, and pushed that atom out.", "r²SCAN": 11.98, "PBEsol": 11.66, "RPBE": 11.48, "optB86b-vdW": 11.67}, {"member": "Au", "note": "In its lowest form the guest has taken a host atom's site, and pushed that atom out.", "r²SCAN": 13.7, "PBEsol": 13.17, "RPBE": 13.16, "optB86b-vdW": 13.25}], "agreement": {"margin": 0.05, "PBEsol against r²SCAN": {"on_each_member's_sign": {"agree": 31, "disagree": 0}, "on_each_pair's_order": {"agree": 452, "disagree": 5, "too_close_to_tell": 8}, "mean_difference": -0.23, "mean_absolute_difference_as_percent_of_the_mean_size": 2.8, "mean_absolute_difference_in_changes_between_members_as_percent_of_their_mean_size": 7.0}, "RPBE against r²SCAN": {"on_each_member's_sign": {"agree": 31, "disagree": 0}, "on_each_pair's_order": {"agree": 449, "disagree": 6, "too_close_to_tell": 10}, "mean_difference": -0.267, "mean_absolute_difference_as_percent_of_the_mean_size": 3.4, "mean_absolute_difference_in_changes_between_members_as_percent_of_their_mean_size": 7.0}, "optB86b-vdW against r²SCAN": {"on_each_member's_sign": {"agree": 31, "disagree": 0}, "on_each_pair's_order": {"agree": 454, "disagree": 2, "too_close_to_tell": 9}, "mean_difference": -0.24, "mean_absolute_difference_as_percent_of_the_mean_size": 2.8, "mean_absolute_difference_in_changes_between_members_as_percent_of_their_mean_size": 6.0}}}, {"quantity": "the migration barrier as an interstitial, along the easiest direction, in eV", "methods_and_checks": ["Calculated in the DFT code at 0 K, at r²SCAN's structures, which began from a learned potential's search. The other methods are single points. Interstitials' barriers in compounds haven't been checked against measurements."], "members": [{"member": "Li", "r²SCAN": 5.45, "PBEsol": 4.94, "RPBE": 4.94, "optB86b-vdW": 5.06}, {"member": "Be", "r²SCAN": 5.53, "PBEsol": 5.14, "RPBE": 5.05, "optB86b-vdW": 5.15}, {"member": "Na", "r²SCAN": 1.75, "PBEsol": 1.74, "RPBE": 1.79, "optB86b-vdW": 1.92}, {"member": "Mg", "r²SCAN": 3.2, "PBEsol": 2.57, "RPBE": 2.68, "optB86b-vdW": 2.79}, {"member": "Si", "r²SCAN": 2.95, "PBEsol": 2.43, "RPBE": 2.51, "optB86b-vdW": 2.55}, {"member": "Ti", "r²SCAN": 1.81, "PBEsol": 1.71, "RPBE": 1.71, "optB86b-vdW": 1.71}, {"member": "V", "r²SCAN": 2.35, "PBEsol": 2.2, "RPBE": 2.2, "optB86b-vdW": 2.19}, {"member": "Cr", "r²SCAN": 2.92, "PBEsol": 2.5, "RPBE": 2.65, "optB86b-vdW": 2.64}, {"member": "Mn", "r²SCAN": 3.14, "PBEsol": 2.77, "RPBE": 2.9, "optB86b-vdW": 2.88}, {"member": "Fe", "r²SCAN": 2.95, "PBEsol": 2.7, "RPBE": 2.77, "optB86b-vdW": 2.78}, {"member": "Co", "r²SCAN": 3.38, "PBEsol": 3.02, "RPBE": 3.06, "optB86b-vdW": 3.09}, {"member": "Ni", "r²SCAN": 4.01, "PBEsol": 3.66, "RPBE": 3.65, "optB86b-vdW": 3.7}, {"member": "Cu", "r²SCAN": 3.95, "PBEsol": 3.59, "RPBE": 3.54, "optB86b-vdW": 3.6}, {"member": "Zn", "r²SCAN": 3.2, "PBEsol": 2.81, "RPBE": 2.78, "optB86b-vdW": 2.85}, {"member": "Ga", "r²SCAN": 2.31, "PBEsol": 1.89, "RPBE": 1.91, "optB86b-vdW": 1.96}, {"member": "Ge", "note": "In its lowest form the guest has taken a host atom's site, and pushed that atom out.", "r²SCAN": 1.57, "PBEsol": 1.58, "RPBE": 1.46, "optB86b-vdW": 1.54}, {"member": "Mo", "r²SCAN": 2.1, "PBEsol": 2.43, "RPBE": 2.04, "optB86b-vdW": 2.15}, {"member": "Ru", "r²SCAN": 0.9, "PBEsol": 0.57, "RPBE": 0.82, "optB86b-vdW": 0.74}, {"member": "Rh", "r²SCAN": 1.25, "PBEsol": 0.92, "RPBE": 1.11, "optB86b-vdW": 1.05}, {"member": "Pd", "r²SCAN": 1.83, "PBEsol": 1.65, "RPBE": 1.62, "optB86b-vdW": 1.62}, {"member": "Ag", "note": "In its lowest form the guest has taken a host atom's site, and pushed that atom out.", "r²SCAN": 1.84, "PBEsol": 1.82, "RPBE": 1.67, "optB86b-vdW": 1.74}, {"member": "Cd", "note": "In its lowest form the guest has taken a host atom's site, and pushed that atom out.", "r²SCAN": 1.53, "PBEsol": 1.6, "RPBE": 1.43, "optB86b-vdW": 1.52}, {"member": "In", "note": "In its lowest form the guest has taken a host atom's site, and pushed that atom out.", "r²SCAN": 1.59, "PBEsol": 1.71, "RPBE": 1.52, "optB86b-vdW": 1.61}, {"member": "Sn", "note": "In its lowest form the guest has taken a host atom's site, and pushed that atom out.", "r²SCAN": 2.52, "PBEsol": 2.65, "RPBE": 2.65, "optB86b-vdW": 2.67}, {"member": "Sb", "note": "In its lowest form the guest has taken a host atom's site, and pushed that atom out.", "r²SCAN": 4.26, "PBEsol": 4.36, "RPBE": 4.3, "optB86b-vdW": 4.35}, {"member": "Ta", "note": "In its lowest form the guest has taken a host atom's site, and pushed that atom out. Its own record lists a doubt.", "r²SCAN": 3.74, "PBEsol": 4.04, "RPBE": 3.67, "optB86b-vdW": 3.78}, {"member": "Re", "r²SCAN": 1.88, "PBEsol": 1.79, "RPBE": 1.76, "optB86b-vdW": 1.76}, {"member": "Os", "r²SCAN": 0.91, "PBEsol": 0.83, "RPBE": 0.81, "optB86b-vdW": 0.81}, {"member": "Ir", "r²SCAN": 0.91, "PBEsol": 0.52, "RPBE": 0.8, "optB86b-vdW": 0.69}, {"member": "Pt", "note": "In its lowest form the guest has taken a host atom's site, and pushed that atom out.", "r²SCAN": 1.83, "PBEsol": 1.75, "RPBE": 1.7, "optB86b-vdW": 1.74}, {"member": "Au", "note": "In its lowest form the guest has taken a host atom's site, and pushed that atom out.", "r²SCAN": 2.64, "PBEsol": 2.55, "RPBE": 2.4, "optB86b-vdW": 2.47}], "agreement": {"margin": 0.05, "PBEsol against r²SCAN": {"on_each_member's_sign": {"agree": 31, "disagree": 0}, "on_each_pair's_order": {"agree": 421, "disagree": 13, "too_close_to_tell": 31}, "mean_difference": -0.186, "mean_absolute_difference_as_percent_of_the_mean_size": 9.8, "mean_absolute_difference_in_changes_between_members_as_percent_of_their_mean_size": 20.6}, "RPBE against r²SCAN": {"on_each_member's_sign": {"agree": 31, "disagree": 0}, "on_each_pair's_order": {"agree": 428, "disagree": 11, "too_close_to_tell": 26}, "mean_difference": -0.203, "mean_absolute_difference_as_percent_of_the_mean_size": 8.4, "mean_absolute_difference_in_changes_between_members_as_percent_of_their_mean_size": 14.2}, "optB86b-vdW against r²SCAN": {"on_each_member's_sign": {"agree": 31, "disagree": 0}, "on_each_pair's_order": {"agree": 428, "disagree": 11, "too_close_to_tell": 26}, "mean_difference": -0.164, "mean_absolute_difference_as_percent_of_the_mean_size": 7.6, "mean_absolute_difference_in_changes_between_members_as_percent_of_their_mean_size": 14.2}}}]}